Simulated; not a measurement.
{"series": "On NiCl₂(10-14) with one added NiCl₂ unit, one Ni atom takes 1 of a neutral base", "what_changes": "the ligand", "about": "These values are gathered from the members' own records, and the series may have further members that aren't given here. A pair of members is compared in the methods that have both. The methods disagree on it if two put it in opposite orders, each by more than any stated margin, and it's otherwise too close to tell if one is within that margin. Signs are counted likewise. A percentage is null where the mean size is within the margin. Agreement between methods doesn't show that they're right.", "quantities": [{"quantity": "the energy to take up the last ligand, in eV", "methods_and_checks": ["A model of a step in thermal atomic layer etching. Materials and reagents are varied systematically, so this pair needn't be a known or workable etch. Each value is the energy of its equation's right side less the left, so a large positive one is a very unfavourable step. What isn't in square brackets is a gas. Each gas is the one written molecule, though some would condense or form dimers, as those of Al and Ga do strongly. Plane-wave PAW DFT, with no zero-point terms. Learned potentials proposed the structures, r²SCAN+rVV10 converged them, and any other method is a single point on those. RPBE has no dispersion term, so can put a state that dispersion binds, as it does a large adsorbed molecule, far too high. This sort of step hasn't been checked against measurements on surfaces. With two or more ligands on the atom, one search alone can miss a far lower form. "], "members": [{"member": "CO", "note": "[surface] + CO → [Ni with 1 CO]. It starts from a rebuilt surface, 0.07 eV below the prepared one in r²SCAN+rVV10, in which the Ni atom has moved 2.9 Å and has 4 Cl as neighbours. In r²SCAN+rVV10 another spin of the surface lies within 0.3 eV, which the other methods didn't calculate and may prefer. With 1 CO, the Ni atom has moved 3.8 Å from its place in the rebuilt surface. RPBE and rev-vdW-DF2 are less sure here.", "r²SCAN+rVV10": -1.11, "HSE06-D3(BJ)": -0.86, "rev-vdW-DF2": -1.24}, {"member": "DME", "note": "[surface] + DME → [Ni with 1 DME]. It starts from a rebuilt surface, 0.07 eV below the prepared one in r²SCAN+rVV10, in which the Ni atom has moved 2.9 Å and has 4 Cl as neighbours. DME is 1,2-dimethoxyethane. HSE06-D3(BJ), RPBE and rev-vdW-DF2 are less sure here.", "r²SCAN+rVV10": -2.08, "HSE06-D3(BJ)": -1.98, "rev-vdW-DF2": -1.8, "ωB97M-V": -2.22}, {"member": "NH₃", "note": "[surface] + NH₃ → [Ni with 1 NH₃]. It starts from a rebuilt surface, 0.07 eV below the prepared one in r²SCAN+rVV10, in which the Ni atom has moved 2.9 Å and has 4 Cl as neighbours. With 1 NH₃, the Ni atom has moved 5.3 Å from its place in the rebuilt surface. RPBE and rev-vdW-DF2 are less sure here.", "r²SCAN+rVV10": -1.72, "HSE06-D3(BJ)": -1.73, "rev-vdW-DF2": -1.61, "RPBE": -1.06, "ωB97M-V": -1.74}, {"member": "NMe₃", "note": "[surface] + NMe₃ → [Ni with 1 NMe₃]. It starts from a rebuilt surface, 0.07 eV below the prepared one in r²SCAN+rVV10, in which the Ni atom has moved 2.9 Å and has 4 Cl as neighbours. With 1 NMe₃, the Ni atom has moved 5.9 Å from its place in the rebuilt surface. NMe₃ is trimethylamine. HSE06-D3(BJ), RPBE and rev-vdW-DF2 are less sure here.", "r²SCAN+rVV10": -2.02, "HSE06-D3(BJ)": -1.93, "rev-vdW-DF2": -1.85, "RPBE": -0.98, "ωB97M-V": -2.06}, {"member": "PEt₃", "note": "[surface] + PEt₃ → [Ni with 1 PEt₃]. It starts from a rebuilt surface, 0.07 eV below the prepared one in r²SCAN+rVV10, in which the Ni atom has moved 2.9 Å and has 4 Cl as neighbours. In r²SCAN+rVV10 another spin of the surface lies within 0.3 eV, which the other methods didn't calculate and may prefer. PEt₃ is triethylphosphine. HSE06-D3(BJ), RPBE and rev-vdW-DF2 are less sure here. Its own record lists a doubt.", "r²SCAN+rVV10": -2.52, "HSE06-D3(BJ)": -2.52, "rev-vdW-DF2": -2.45, "RPBE": -1.29, "ωB97M-V": -2.43}, {"member": "PMe₃", "note": "[surface] + PMe₃ → [Ni with 1 PMe₃]. It starts from a rebuilt surface, 0.07 eV below the prepared one in r²SCAN+rVV10, in which the Ni atom has moved 2.9 Å and has 4 Cl as neighbours. In r²SCAN+rVV10 another spin of the surface lies within 0.3 eV, which the other methods didn't calculate and may prefer. PMe₃ is trimethylphosphine. HSE06-D3(BJ), RPBE and rev-vdW-DF2 are less sure here. Its own record lists a doubt.", "r²SCAN+rVV10": -2.26, "HSE06-D3(BJ)": -2.22, "rev-vdW-DF2": -2.2, "RPBE": -1.37, "ωB97M-V": -2.11}, {"member": "THF", "note": "[surface] + THF → [Ni with 1 THF]. It starts from a rebuilt surface, 0.07 eV below the prepared one in r²SCAN+rVV10, in which the Ni atom has moved 2.9 Å and has 4 Cl as neighbours. With 1 THF, the Ni atom has moved 6.6 Å from its place in the rebuilt surface. THF is tetrahydrofuran. RPBE and rev-vdW-DF2 are less sure here.", "r²SCAN+rVV10": -1.61, "HSE06-D3(BJ)": -1.59, "rev-vdW-DF2": -1.44, "ωB97M-V": -1.7}, {"member": "TMEDA", "note": "[surface] + TMEDA → [Ni with 1 TMEDA]. It starts from a rebuilt surface, 0.07 eV below the prepared one in r²SCAN+rVV10, in which the Ni atom has moved 2.9 Å and has 4 Cl as neighbours. With 1 TMEDA, the Ni atom has moved 6.8 Å from its place in the rebuilt surface. TMEDA is tetramethylethylenediamine. RPBE and rev-vdW-DF2 are less sure here.", "r²SCAN+rVV10": -2.9, "HSE06-D3(BJ)": -2.76, "rev-vdW-DF2": -2.64, "RPBE": -1.33, "ωB97M-V": -2.99}, {"member": "en", "note": "[surface] + en → [Ni with 1 en]. It starts from a rebuilt surface, 0.07 eV below the prepared one in r²SCAN+rVV10, in which the Ni atom has moved 2.9 Å and has 4 Cl as neighbours. With 1 en, the Ni atom has moved 4.0 Å from its place in the rebuilt surface. en is ethylenediamine. RPBE and rev-vdW-DF2 are less sure here.", "r²SCAN+rVV10": -2.92, "HSE06-D3(BJ)": -2.83, "rev-vdW-DF2": -2.69, "RPBE": -1.71, "ωB97M-V": -2.94}, {"member": "py", "note": "[surface] + pyridine → [Ni with 1 py]. It starts from a rebuilt surface, 0.07 eV below the prepared one in r²SCAN+rVV10, in which the Ni atom has moved 2.9 Å and has 4 Cl as neighbours. py is pyridine. HSE06-D3(BJ), RPBE and rev-vdW-DF2 are less sure here.", "r²SCAN+rVV10": -2.04, "HSE06-D3(BJ)": -2.07, "rev-vdW-DF2": -1.92, "RPBE": -1.01, "ωB97M-V": -2.07}]}, {"quantity": "the energy for the atom to leave with its ligands, in eV", "methods_and_checks": ["A model of a step in thermal atomic layer etching. Materials and reagents are varied systematically, so this pair needn't be a known or workable etch. Each value is the energy of its equation's right side less the left, so a large positive one is a very unfavourable step. What isn't in square brackets is a gas. Each gas is the one written molecule, though some would condense or form dimers, as those of Al and Ga do strongly. Plane-wave PAW DFT, with no zero-point terms. Learned potentials proposed the structures, r²SCAN+rVV10 converged them, and any other method is a single point on those. RPBE has no dispersion term, so can put a state that dispersion binds, as it does a large adsorbed molecule, far too high. This sort of step hasn't been checked against measurements on surfaces. With two or more ligands on the atom, one search alone can miss a far lower form. "], "members": [{"member": "CO", "note": "[Ni with 1 CO] → [vacancy] + NiCl₂(CO). It starts from a rebuilt surface, 0.07 eV below the prepared one in r²SCAN+rVV10, in which the Ni atom has moved 2.9 Å and has 4 Cl as neighbours. In r²SCAN+rVV10 another spin of the surface lies within 0.3 eV, which the other methods didn't calculate and may prefer. With 1 CO, the Ni atom has moved 3.8 Å from its place in the rebuilt surface. In r²SCAN+rVV10 another spin of NiCl₂(CO) lies within 0.3 eV, which the other methods didn't calculate and may prefer. RPBE and rev-vdW-DF2 are less sure here.", "r²SCAN+rVV10": 1.77, "HSE06-D3(BJ)": 1.73, "rev-vdW-DF2": 1.42, "RPBE": 0.27}, {"member": "DME", "note": "[Ni with 1 DME] → [vacancy] + NiCl₂(DME). It starts from a rebuilt surface, 0.07 eV below the prepared one in r²SCAN+rVV10, in which the Ni atom has moved 2.9 Å and has 4 Cl as neighbours. HSE06-D3(BJ) and rev-vdW-DF2 are less sure here.", "r²SCAN+rVV10": 2.14, "HSE06-D3(BJ)": 2.07, "rev-vdW-DF2": 1.94, "RPBE": 0.4, "ωB97M-V": 2.19}, {"member": "NH₃", "note": "[Ni with 1 NH₃] → [vacancy] + NiCl₂(NH₃). It starts from a rebuilt surface, 0.07 eV below the prepared one in r²SCAN+rVV10, in which the Ni atom has moved 2.9 Å and has 4 Cl as neighbours. With 1 NH₃, the Ni atom has moved 5.3 Å from its place in the rebuilt surface. rev-vdW-DF2 is less sure here.", "r²SCAN+rVV10": 1.95, "HSE06-D3(BJ)": 1.88, "rev-vdW-DF2": 1.6, "RPBE": 0.35, "ωB97M-V": 1.95}, {"member": "NMe₃", "note": "[Ni with 1 NMe₃] → [vacancy] + NiCl₂(NMe₃). It starts from a rebuilt surface, 0.07 eV below the prepared one in r²SCAN+rVV10, in which the Ni atom has moved 2.9 Å and has 4 Cl as neighbours. With 1 NMe₃, the Ni atom has moved 5.9 Å from its place in the rebuilt surface. HSE06-D3(BJ) and rev-vdW-DF2 are less sure here.", "r²SCAN+rVV10": 2.07, "HSE06-D3(BJ)": 1.98, "rev-vdW-DF2": 1.7, "RPBE": 0.34, "ωB97M-V": 2.1}, {"member": "PEt₃", "note": "[Ni with 1 PEt₃] → [vacancy] + NiCl₂(PEt₃). It starts from a rebuilt surface, 0.07 eV below the prepared one in r²SCAN+rVV10, in which the Ni atom has moved 2.9 Å and has 4 Cl as neighbours. In r²SCAN+rVV10 another spin of the surface lies within 0.3 eV, which the other methods didn't calculate and may prefer. In r²SCAN+rVV10 another spin of NiCl₂(PEt₃) lies within 0.3 eV, which the other methods didn't calculate and may prefer. The Ni ion's spin changes, on which methods differ much. HSE06-D3(BJ) and rev-vdW-DF2 are less sure here. Its own record lists a doubt.", "r²SCAN+rVV10": 2.22, "HSE06-D3(BJ)": 2.42, "rev-vdW-DF2": 1.42, "RPBE": 0.02, "ωB97M-V": 2.47}, {"member": "PMe₃", "note": "[Ni with 1 PMe₃] → [vacancy] + NiCl₂(PMe₃). It starts from a rebuilt surface, 0.07 eV below the prepared one in r²SCAN+rVV10, in which the Ni atom has moved 2.9 Å and has 4 Cl as neighbours. In r²SCAN+rVV10 another spin of the surface lies within 0.3 eV, which the other methods didn't calculate and may prefer. In r²SCAN+rVV10 another spin of NiCl₂(PMe₃) lies within 0.3 eV, which the other methods didn't calculate and may prefer. The Ni ion's spin changes, on which methods differ much. HSE06-D3(BJ) and rev-vdW-DF2 are less sure here. Its own record lists a doubt.", "r²SCAN+rVV10": 2.08, "HSE06-D3(BJ)": 2.25, "rev-vdW-DF2": 1.29, "RPBE": 0.13, "ωB97M-V": 2.29}, {"member": "THF", "note": "[Ni with 1 THF] → [vacancy] + NiCl₂(THF). It starts from a rebuilt surface, 0.07 eV below the prepared one in r²SCAN+rVV10, in which the Ni atom has moved 2.9 Å and has 4 Cl as neighbours. With 1 THF, the Ni atom has moved 6.6 Å from its place in the rebuilt surface. rev-vdW-DF2 is less sure here.", "r²SCAN+rVV10": 2.09, "HSE06-D3(BJ)": 2.01, "rev-vdW-DF2": 1.75, "RPBE": 0.27, "ωB97M-V": 2.1}, {"member": "TMEDA", "note": "[Ni with 1 TMEDA] → [vacancy] + NiCl₂(TMEDA). It starts from a rebuilt surface, 0.07 eV below the prepared one in r²SCAN+rVV10, in which the Ni atom has moved 2.9 Å and has 4 Cl as neighbours. With 1 TMEDA, the Ni atom has moved 6.8 Å from its place in the rebuilt surface. rev-vdW-DF2 is less sure here.", "r²SCAN+rVV10": 1.95, "HSE06-D3(BJ)": 1.82, "rev-vdW-DF2": 1.7, "RPBE": 0.19, "ωB97M-V": 1.99}, {"member": "en", "note": "[Ni with 1 en] → [vacancy] + NiCl₂(en). It starts from a rebuilt surface, 0.07 eV below the prepared one in r²SCAN+rVV10, in which the Ni atom has moved 2.9 Å and has 4 Cl as neighbours. With 1 en, the Ni atom has moved 4.0 Å from its place in the rebuilt surface. rev-vdW-DF2 is less sure here.", "r²SCAN+rVV10": 2.08, "HSE06-D3(BJ)": 1.97, "rev-vdW-DF2": 1.83, "RPBE": 0.41, "ωB97M-V": 2.09}, {"member": "py", "note": "[Ni with 1 py] → [vacancy] + NiCl₂(py). It starts from a rebuilt surface, 0.07 eV below the prepared one in r²SCAN+rVV10, in which the Ni atom has moved 2.9 Å and has 4 Cl as neighbours. HSE06-D3(BJ) and rev-vdW-DF2 are less sure here.", "r²SCAN+rVV10": 2.11, "HSE06-D3(BJ)": 2.06, "rev-vdW-DF2": 1.76, "RPBE": 0.27, "ωB97M-V": 2.11}], "agreement": {"margin": 0.03, "all methods but RPBE": {"on_each_member's_sign": {"agree": 10, "disagree": 0}, "on_each_pair's_order": {"agree": 20, "disagree": 18, "too_close_to_tell": 7}}, "all methods": {"on_each_member's_sign": {"agree": 9, "disagree": 0, "too_close_to_tell": 1}, "on_each_pair's_order": {"agree": 12, "disagree": 25, "too_close_to_tell": 8}}, "HSE06-D3(BJ) against r²SCAN+rVV10": {"on_each_member's_sign": {"agree": 10, "disagree": 0}, "on_each_pair's_order": {"agree": 33, "disagree": 1, "too_close_to_tell": 11}, "mean_difference": -0.027, "mean_absolute_difference_as_percent_of_the_mean_size": 4.9, "mean_absolute_difference_in_changes_between_members_as_percent_of_their_mean_size": 84.5}, "rev-vdW-DF2 against r²SCAN+rVV10": {"on_each_member's_sign": {"agree": 10, "disagree": 0}, "on_each_pair's_order": {"agree": 22, "disagree": 10, "too_close_to_tell": 13}, "mean_difference": -0.405, "mean_absolute_difference_as_percent_of_the_mean_size": 19.8, "mean_absolute_difference_in_changes_between_members_as_percent_of_their_mean_size": 157.2}, "ωB97M-V against r²SCAN+rVV10": {"on_each_member's_sign": {"agree": 9, "disagree": 0}, "on_each_pair's_order": {"agree": 23, "disagree": 1, "too_close_to_tell": 12}, "mean_difference": 0.0667, "mean_absolute_difference_as_percent_of_the_mean_size": 3.2, "mean_absolute_difference_in_changes_between_members_as_percent_of_their_mean_size": 100.0}, "RPBE against r²SCAN+rVV10": {"on_each_member's_sign": {"agree": 9, "disagree": 0, "too_close_to_tell": 1}, "on_each_pair's_order": {"agree": 14, "disagree": 16, "too_close_to_tell": 15}, "mean_difference": -1.78, "mean_absolute_difference_as_percent_of_the_mean_size": 87.0, "mean_absolute_difference_in_changes_between_members_as_percent_of_their_mean_size": 158.5}}}, {"quantity": "the energy of the whole removal from this site, in eV", "methods_and_checks": ["A model of a step in thermal atomic layer etching. Materials and reagents are varied systematically, so this pair needn't be a known or workable etch. Each value is the energy of its equation's right side less the left, so a large positive one is a very unfavourable step. What isn't in square brackets is a gas. Each gas is the one written molecule, though some would condense or form dimers, as those of Al and Ga do strongly. Plane-wave PAW DFT, with no zero-point terms. Learned potentials proposed the structures, r²SCAN+rVV10 converged them, and any other method is a single point on those. RPBE has no dispersion term, so can put a state that dispersion binds, as it does a large adsorbed molecule, far too high. This sort of step hasn't been checked against measurements on surfaces. With two or more ligands on the atom, one search alone can miss a far lower form. "], "members": [{"member": "CO", "note": "[surface] + CO → [vacancy] + NiCl₂(CO). It starts from a rebuilt surface, 0.07 eV below the prepared one in r²SCAN+rVV10, in which the Ni atom has moved 2.9 Å and has 4 Cl as neighbours. In r²SCAN+rVV10 another spin of NiCl₂(CO) lies within 0.3 eV, which the other methods didn't calculate and may prefer. RPBE and rev-vdW-DF2 are less sure here.", "r²SCAN+rVV10": 0.66, "HSE06-D3(BJ)": 0.86, "rev-vdW-DF2": 0.18, "ωB97M-V": 1.1}, {"member": "DME", "note": "[surface] + DME → [vacancy] + NiCl₂(DME). It starts from a rebuilt surface, 0.07 eV below the prepared one in r²SCAN+rVV10, in which the Ni atom has moved 2.9 Å and has 4 Cl as neighbours. RPBE and rev-vdW-DF2 are less sure here.", "r²SCAN+rVV10": 0.07, "HSE06-D3(BJ)": 0.08, "rev-vdW-DF2": 0.14, "ωB97M-V": -0.03}, {"member": "NH₃", "note": "[surface] + NH₃ → [vacancy] + NiCl₂(NH₃). It starts from a rebuilt surface, 0.07 eV below the prepared one in r²SCAN+rVV10, in which the Ni atom has moved 2.9 Å and has 4 Cl as neighbours. RPBE and rev-vdW-DF2 are less sure here.", "r²SCAN+rVV10": 0.23, "HSE06-D3(BJ)": 0.16, "rev-vdW-DF2": -0.01, "ωB97M-V": 0.21}, {"member": "NMe₃", "note": "[surface] + NMe₃ → [vacancy] + NiCl₂(NMe₃). It starts from a rebuilt surface, 0.07 eV below the prepared one in r²SCAN+rVV10, in which the Ni atom has moved 2.9 Å and has 4 Cl as neighbours. RPBE and rev-vdW-DF2 are less sure here.", "r²SCAN+rVV10": 0.06, "HSE06-D3(BJ)": 0.05, "rev-vdW-DF2": -0.15, "ωB97M-V": 0.04}, {"member": "PEt₃", "note": "[surface] + PEt₃ → [vacancy] + NiCl₂(PEt₃). It starts from a rebuilt surface, 0.07 eV below the prepared one in r²SCAN+rVV10, in which the Ni atom has moved 2.9 Å and has 4 Cl as neighbours. In r²SCAN+rVV10 another spin of NiCl₂(PEt₃) lies within 0.3 eV, which the other methods didn't calculate and may prefer. The Ni ion's spin changes, on which methods differ much. RPBE and rev-vdW-DF2 are less sure here. Its own record lists a doubt.", "r²SCAN+rVV10": -0.3, "HSE06-D3(BJ)": -0.09, "rev-vdW-DF2": -1.02, "RPBE": -1.27, "ωB97M-V": 0.05}, {"member": "PMe₃", "note": "[surface] + PMe₃ → [vacancy] + NiCl₂(PMe₃). It starts from a rebuilt surface, 0.07 eV below the prepared one in r²SCAN+rVV10, in which the Ni atom has moved 2.9 Å and has 4 Cl as neighbours. In r²SCAN+rVV10 another spin of NiCl₂(PMe₃) lies within 0.3 eV, which the other methods didn't calculate and may prefer. The Ni ion's spin changes, on which methods differ much. RPBE and rev-vdW-DF2 are less sure here. Its own record lists a doubt.", "r²SCAN+rVV10": -0.18, "HSE06-D3(BJ)": 0.03, "rev-vdW-DF2": -0.91, "RPBE": -1.24, "ωB97M-V": 0.17}, {"member": "THF", "note": "[surface] + THF → [vacancy] + NiCl₂(THF). It starts from a rebuilt surface, 0.07 eV below the prepared one in r²SCAN+rVV10, in which the Ni atom has moved 2.9 Å and has 4 Cl as neighbours. RPBE and rev-vdW-DF2 are less sure here.", "r²SCAN+rVV10": 0.47, "HSE06-D3(BJ)": 0.43, "rev-vdW-DF2": 0.31, "ωB97M-V": 0.4}, {"member": "TMEDA", "note": "[surface] + TMEDA → [vacancy] + NiCl₂(TMEDA). It starts from a rebuilt surface, 0.07 eV below the prepared one in r²SCAN+rVV10, in which the Ni atom has moved 2.9 Å and has 4 Cl as neighbours. RPBE and rev-vdW-DF2 are less sure here.", "r²SCAN+rVV10": -0.95, "HSE06-D3(BJ)": -0.93, "rev-vdW-DF2": -0.94, "RPBE": -1.14, "ωB97M-V": -1.01}, {"member": "en", "note": "[surface] + en → [vacancy] + NiCl₂(en). It starts from a rebuilt surface, 0.07 eV below the prepared one in r²SCAN+rVV10, in which the Ni atom has moved 2.9 Å and has 4 Cl as neighbours. RPBE and rev-vdW-DF2 are less sure here.", "r²SCAN+rVV10": -0.84, "HSE06-D3(BJ)": -0.87, "rev-vdW-DF2": -0.86, "RPBE": -1.3, "ωB97M-V": -0.85}, {"member": "py", "note": "[surface] + pyridine → [vacancy] + NiCl₂(py). It starts from a rebuilt surface, 0.07 eV below the prepared one in r²SCAN+rVV10, in which the Ni atom has moved 2.9 Å and has 4 Cl as neighbours. RPBE and rev-vdW-DF2 are less sure here.", "r²SCAN+rVV10": 0.06, "HSE06-D3(BJ)": 0.0, "rev-vdW-DF2": -0.16, "ωB97M-V": 0.04}]}, {"quantity": "the energy of the whole removal from the bulk crystal, in eV", "methods_and_checks": ["A model of a step in thermal atomic layer etching. Materials and reagents are varied systematically, so this pair needn't be a known or workable etch. Each value is the energy of its equation's right side less the left, so a large positive one is a very unfavourable step. What isn't in square brackets is a gas. Each gas is the one written molecule, though some would condense or form dimers, as those of Al and Ga do strongly. Plane-wave PAW DFT, with no zero-point terms. Learned potentials proposed the structures, r²SCAN+rVV10 converged them, and any other method is a single point on those. RPBE has no dispersion term, so can put a state that dispersion binds, as it does a large adsorbed molecule, far too high. This sort of step hasn't been checked against measurements on surfaces. With two or more ligands on the atom, one search alone can miss a far lower form. "], "members": [{"member": "CO", "note": "[Ni's share of the crystal] + CO → NiCl₂(CO). In r²SCAN+rVV10 another spin of NiCl₂(CO) lies within 0.3 eV, which the other methods didn't calculate and may prefer.", "r²SCAN+rVV10": 1.73, "HSE06-D3(BJ)": 1.98, "rev-vdW-DF2": 1.18, "RPBE": 0.24, "ωB97M-V": 2.22}, {"member": "DME", "note": "[Ni's share of the crystal] + DME → NiCl₂(DME).", "r²SCAN+rVV10": 1.14, "HSE06-D3(BJ)": 1.2, "rev-vdW-DF2": 1.14, "ωB97M-V": 1.09}, {"member": "NH₃", "note": "[Ni's share of the crystal] + NH₃ → NiCl₂(NH₃).", "r²SCAN+rVV10": 1.3, "HSE06-D3(BJ)": 1.28, "rev-vdW-DF2": 0.99, "RPBE": 0.04, "ωB97M-V": 1.33}, {"member": "NMe₃", "note": "[Ni's share of the crystal] + NMe₃ → NiCl₂(NMe₃).", "r²SCAN+rVV10": 1.13, "HSE06-D3(BJ)": 1.17, "rev-vdW-DF2": 0.85, "RPBE": 0.12, "ωB97M-V": 1.17}, {"member": "PEt₃", "note": "[Ni's share of the crystal] + PEt₃ → NiCl₂(PEt₃). In r²SCAN+rVV10 another spin of NiCl₂(PEt₃) lies within 0.3 eV, which the other methods didn't calculate and may prefer. The Ni ion's spin changes, on which methods differ much. Its own record lists a doubt.", "r²SCAN+rVV10": 0.77, "HSE06-D3(BJ)": 1.02, "rev-vdW-DF2": -0.02, "ωB97M-V": 1.17}, {"member": "PMe₃", "note": "[Ni's share of the crystal] + PMe₃ → NiCl₂(PMe₃). In r²SCAN+rVV10 another spin of NiCl₂(PMe₃) lies within 0.3 eV, which the other methods didn't calculate and may prefer. The Ni ion's spin changes, on which methods differ much. Its own record lists a doubt.", "r²SCAN+rVV10": 0.89, "HSE06-D3(BJ)": 1.15, "rev-vdW-DF2": 0.09, "RPBE": -0.49, "ωB97M-V": 1.3}, {"member": "THF", "note": "[Ni's share of the crystal] + THF → NiCl₂(THF).", "r²SCAN+rVV10": 1.55, "HSE06-D3(BJ)": 1.55, "rev-vdW-DF2": 1.31, "RPBE": 0.49, "ωB97M-V": 1.52}, {"member": "TMEDA", "note": "[Ni's share of the crystal] + TMEDA → NiCl₂(TMEDA).", "r²SCAN+rVV10": 0.12, "HSE06-D3(BJ)": 0.19, "rev-vdW-DF2": 0.06, "RPBE": -0.39, "ωB97M-V": 0.12}, {"member": "en", "note": "[Ni's share of the crystal] + en → NiCl₂(en).", "r²SCAN+rVV10": 0.23, "HSE06-D3(BJ)": 0.25, "rev-vdW-DF2": 0.14, "ωB97M-V": 0.28}, {"member": "py", "note": "[Ni's share of the crystal] + pyridine → NiCl₂(py).", "r²SCAN+rVV10": 1.14, "HSE06-D3(BJ)": 1.12, "rev-vdW-DF2": 0.84, "RPBE": 0.01, "ωB97M-V": 1.17}]}]}